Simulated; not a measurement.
{"material": "Ia-3 Gd₂O₃(110) on P31c Si₃N₄(10-10)", "family": "junctions of semiconductors and insulators", "design": {"substrate": "Si3N4 P31c", "film": "Gd2O3", "fit": 1}, "method": "One abrupt interface between two stoichiometric slabs in vacuum, at 0 K, with the film strained to the substrate. Indices are on the axes of each space group's standard setting. Each crystal was relaxed beforehand in r²SCAN+rVV10 in VASP. The learned potential PET-MAD ranked its faces and endings, and with D3 chose the arrangement, and but for magnetic metals and some other magnets set the film's thinning and inner displacements and each slab's far face, which DFT holds as they are. r²SCAN+rVV10 in our DFT code (PAW, 480 eV, dipole correction) relaxed up to 6 Å on each side of the interface, and the same atoms of each slab alone, for up to three pairs of endings. The values are those of the pair with the highest work of separation less the cost of its two cuts, which is the potential's less what the bare slabs gain in DFT. Band edges are those of the unstrained bulk crystals in HSE06, plus any spin–orbit shift from r²SCAN in VASP, lined up by the atoms' potentials in each slab's middle, and followed to the interface along any field there.", "check_against_measurements": {"summary": "The valence offsets were compared with published measurements on 103 pairs, whatever face was measured, and the conduction offsets on 40, many of them derived from measured gaps. They were 0.91 and 0.93 eV off (root mean square). Half of the valence offsets were within 0.38 eV, but 19 missed by over 1 eV, and the worst by 3.9 eV. Sorted afterwards, those with a face that is said to be made neutral by a partly filled plane, or with a warning of a field, did no better than predicting no change, and those with a gap of over 6 eV were about 1.2 eV off. The work and the dipole are unchecked. About a fifth of the library was added after this comparison: most of its magnets, ordered alloys and semimetals, every crystal of over 24 atoms, and those with Pr, Nd or a noble gas.", "properties": {"valence offset": {"bar": "missed, with a mean error in a change of 0.92 eV, against a bar of 0.35 and 1.76 for predicting no change", "least_change_taken_as_resolved": "0.95 eV"}, "conduction offset": {"bar": "missed, with a mean error in a change of 0.70 eV, against a bar of 0.35 and 1.42 for predicting no change", "least_change_taken_as_resolved": "0.95 eV"}}}, "known_limit": "Where our DFT code holds a lanthanide's 4f shell in the core, it uses pslibrary's PAW files with an added f projector. That projector was set by agreement with VASP, so a repeat in VASP isn't wholly independent.", "warnings": ["The 4f electrons of Gd are held in the core, as for a trivalent atom, by pslibrary's PAW files with an added f projector that was set by agreement with VASP.", "Only those faces of Si₃N₄ that have small cells were tried, so it may have one of lower energy.", "Only those faces of Gd₂O₃ that have small cells were tried, so it may have one of lower energy.", "Nothing tests how far the two crystals would react in time, or whether this interface could be grown. Other faces, endings or oxygen contents can give very different values."], "caution": "Some of these results are doubtful; see the notes after them.", "substrate": {"formula": "Si3N4", "space_group": "P31c", "lattice_lengths_A": [7.744, 7.744, 5.614], "face": "(10-10)", "cells_in_the_ending": 1, "outer_planes_before_relaxing": "Si, SiN at 0.7 Å, N₄ at 1.2 Å, Si at 1.7 Å (the cut goes through a plane of Si₂, and leaves it partly filled, with Si)", "on_the_relaxed_bare_face": "each element's outermost atom lies at a depth of 0.0 Å for Si and 0.1 Å for N", "hse06_gap_eV": 6.14, "r2scan_rvv10_gap_without_spin_orbit_coupling_eV": 5.31, "spin_orbit_coupling_included": false, "bare_ionisation_energy_eV": 6.66, "bare_electron_affinity_eV": 0.52}, "film": {"formula": "Gd2O3", "space_group": "Ia-3", "lattice_lengths_A": [10.717, 10.717, 10.717], "face": "(110)", "cells_in_the_ending": 1, "outer_planes_before_relaxing": "Gd₃O₃, GdO₃ at 0.4 Å, GdO₃ at 1.9 Å, Gd₃O₂ at 2.2 Å", "on_the_relaxed_bare_face": "each element's outermost atom lies at a depth of 0.0 Å for O and 0.1 Å for Gd", "note": "The lattice lengths are the unstrained crystal's, and the bare levels the strained film's.", "hse06_gap_eV": 5.39, "r2scan_rvv10_gap_without_spin_orbit_coupling_eV": 4.34, "spin_orbit_coupling_included": true, "bare_ionisation_energy_eV": 5.83, "bare_electron_affinity_eV": 0.44}, "fit": "1 cell of Gd₂O₃(110) on 2 of Si₃N₄(10-10), with [1-1-1] along [1-213], in 86.9 Å² and 268 atoms; the film is strained by +4.8% and +2.2% in the plane and −2.3% along its normal", "values": {"valence_offset_eV": -1.76, "conduction_offset_eV": -2.51, "work_of_separation_J_per_m2": 2.61, "shortest_distance_across_A": 1.61, "interface_dipole_eV": -2.59, "alignment": "staggered (type II), with the lower conduction edge in Gd₂O₃ and the higher valence edge in Si₃N₄"}, "standard_errors": {"work_of_separation_J_per_m2": 0.03, "valence_offset_eV": 0.02, "conduction_offset_eV": 0.02, "interface_dipole_eV": 0.07}, "definitions": {"valence_offset_eV": "The film's valence edge less the substrate's.", "conduction_offset_eV": "The film's conduction edge less the substrate's.", "work_of_separation_J_per_m2": "The energy to part the interface into two relaxed slabs, with the film still strained.", "shortest_distance_across_A": "The shortest distance between an atom of the substrate and one of the film.", "interface_dipole_eV": "How far joining raises the film's levels against the substrate's, from where a common vacuum level puts them.", "standard_errors": "Rough allowances for tied endings, a field in a slab, charge in r²SCAN's bands or a semimetal's gap on the k-mesh. They aren't statistical, and leave out the method's own error."}, "search": ["the learned potential PET-MAD, with D3's dispersion, relaxed 128 placings of 4 pairs of endings, and has a work of separation of 2.71 J/m² for this one", "Si₃N₄ ends, before relaxing and in one cell of its face, in Si, SiN at 0.7 Å, N₄ at 1.2 Å, Si at 1.7 Å (the cut goes through a plane of Si₂, and leaves it partly filled, with Si)", "Gd₂O₃ ends, before relaxing and in one cell of its face, in Gd₃O₃, GdO₃ at 0.4 Å, GdO₃ at 1.9 Å, Gd₃O₂ at 2.2 Å", "the potential has no spin, and was given Y in place of Gd"], "other_endings": ["in the same DFT with Gd₂O₃ ending in GdO₃, Gd₃O₂ at 0.4 Å, O at 0.6 Å, Gd₃O₃ at 2.1 Å, which ranks 0.07 J/m² behind: valence offset −1.79 eV, conduction offset −2.54 eV, dipole −2.45 eV and work of separation 2.55 J/m², with a bare ionisation energy of 6.00 eV for Gd₂O₃ and O–Si nearest across (its joined cell's furthest atom, of O, moved 1.66 Å; less sure, for states deep in a bare slab's gap and a rearranged joined cell)", "in the same DFT with Si₃N₄ ending in N₂, Si₂N at 0.5 Å, Si at 1.1 Å, Si at 1.7 Å (the cut goes through a plane of N₄, and leaves it partly filled, with N₂), which ranks 0.71 J/m² behind: valence offset −0.10 eV, conduction offset −0.85 eV, dipole −2.71 eV and work of separation 2.13 J/m², with a bare ionisation energy of 8.44 eV for Si₃N₄ and O–Si nearest across (its joined cell's furthest atom, of N, moved 1.81 Å; less sure, for a rearranged joined cell and a rearranged bare slab)", "another pair of endings ties with the first, in this ranking or in the potential's alone, so its values could have come first"], "bonding": "shortest distance across 1.61 Å (O–Si, the film's atom first); contacts within 1.17 times their covalent radii and 0.7 Å of both atoms' shortest: O–Si 3.5 per nm² at 1.61–1.69 Å, Gd–N 6.9 per nm² at 2.33–3.01 Å, Gd–Si 1.2 per nm² at 2.96 Å", "structure": {"cell_A": [[5.614, 7.744, 0.0], [-5.614, 7.744, 0.0], [0.0, 0.0, 50.4]], "symbols": "Si Si N N N N N Si Si Si Si N N N N N N Si Si Si Si N N N N N Si Si Si Si N N N N N Si Si Si Si N N N N N N Si Si Si Si N N N N N Si Si Si Si N N N N N Si Si Si Si N N N N N N Si Si Si Si N N N N N Si Si Si Si N N N N N Si Si Si Si N N N N N N Si Si Si Si N N N N N Si Si Si Si N N N N N Si Si Si Si N N N N N N Si Si Si Si N N N N N Si Si Si Si N N N N N Si Si Si Si N N N N N N Si Si Si Si N N N N N Si Si O Gd O O Gd Gd O O Gd O Gd O O O Gd Gd O O O Gd O Gd O O Gd Gd O O Gd O Gd O O O Gd Gd O O O Gd O Gd O O Gd Gd O O Gd O Gd O O O Gd Gd O O O Gd O Gd O O Gd Gd O O Gd O Gd O O O Gd Gd O O O Gd O Gd O O Gd Gd O O Gd O Gd O O O Gd Gd O O O Gd", "substrate_atoms": 168, "positions_from_the_learned_potential_A": [[-0.04, 8.5, 6.51], [-2.97, 10.08, 7.14], [-4.02, 8.8, 6.65], [-1.34, 9.38, 6.98], [2.19, 3.83, 6.79], [0.08, 6.88, 7.0], [2.95, 6.31, 7.36], [1.68, 7.31, 7.61], [4.45, 6.42, 8.12], [-1.21, 9.33, 8.8], [2.66, 4.72, 8.1], [-1.27, 12.6, 8.8], [-2.72, 10.05, 8.95], [1.59, 7.73, 9.28], [4.46, 7.7, 9.3], [0.17, 2.43, 9.29], [1.47, 4.97, 9.42], [-0.03, 11.85, 9.73], [-4.01, 9.36, 9.82], [1.62, 6.41, 10.37], [4.44, 7.4, 10.97], [0.22, 6.51, 11.39], [3.02, 6.5, 11.37], [-0.32, 11.62, 11.46], [-4.08, 9.43, 11.54], [-1.28, 8.9, 11.84], [-0.0, 10.05, 12.11], [-0.0, 12.97, 12.5], [-2.81, 9.09, 12.66], [2.81, 6.17, 13.05], [1.53, 5.03, 13.32], [-1.28, 13.3, 13.62], [2.49, 7.74, 13.7], [0.22, 2.66, 13.8], [-2.59, 10.37, 13.82], [1.64, 3.56, 14.23], [-1.17, 10.3, 14.81], [-1.17, 13.24, 15.35], [-2.81, 7.97, 15.38], [-1.28, 8.77, 15.63], [3.02, 6.32, 15.91], [1.64, 3.87, 15.93], [-1.16, 11.62, 15.93], [0.22, 6.32, 15.95], [-4.08, 8.77, 16.24], [-0.0, 7.97, 16.48], [1.64, 5.5, 16.51], [1.64, 2.56, 17.05], [-1.17, 11.3, 17.63], [0.22, 2.63, 18.05], [-2.59, 10.41, 18.07], [-0.32, 7.74, 18.17], [1.53, 5.56, 18.24], [-1.28, 12.77, 18.55], [-0.0, 13.92, 18.82], [-0.0, 9.09, 19.2], [2.81, 5.22, 19.37], [-2.81, 10.05, 19.75], [-4.08, 8.9, 20.02], [-1.27, 9.46, 20.3], [2.48, 3.89, 20.42], [0.22, 6.52, 20.5], [3.03, 6.49, 20.52], [1.65, 7.42, 20.93], [4.45, 6.37, 21.51], [-1.14, 9.44, 22.02], [2.77, 4.13, 22.14], [-1.3, 12.66, 22.46], [-2.59, 10.2, 22.53], [-3.98, 7.66, 22.58], [-1.17, 7.82, 22.56], [0.16, 2.33, 22.82], [1.58, 4.95, 23.11], [-0.06, 11.85, 23.45], [-3.93, 9.3, 23.03], [1.68, 6.54, 23.82], [4.49, 7.35, 24.2], [0.13, 6.37, 24.54], [2.93, 6.99, 24.92], [-0.49, 11.42, 25.06], [-4.02, 9.47, 24.76], [-1.17, 8.73, 25.29], [0.07, 9.91, 25.55], [-2.9, 8.53, 25.56], [-0.04, 0.75, 6.51], [2.64, 10.08, 7.14], [1.6, 8.8, 6.65], [4.28, 9.38, 6.98], [2.19, 11.58, 6.79], [0.08, 14.63, 7.0], [-2.66, 6.31, 7.36], [-3.93, 7.31, 7.61], [-1.16, 6.42, 8.12], [4.41, 9.33, 8.8], [-2.96, 4.72, 8.1], [-1.27, 4.86, 8.8], [2.89, 10.05, 8.95], [-4.03, 7.73, 9.28], [-1.15, 7.7, 9.3], [0.17, 10.17, 9.29], [1.47, 12.72, 9.42], [-0.03, 4.11, 9.73], [1.6, 9.36, 9.82], [-4.0, 6.41, 10.37], [-1.17, 7.4, 10.97], [0.22, 14.25, 11.39], [-2.6, 6.5, 11.37], [-0.32, 3.87, 11.46], [1.53, 9.43, 11.54], [4.34, 8.9, 11.84], [-0.0, 2.3, 12.11], [-0.0, 5.22, 12.5], [2.81, 9.09, 12.66], [-2.81, 6.17, 13.05], [1.53, 12.77, 13.32], [-1.28, 5.56, 13.62], [-3.12, 7.74, 13.7], [0.22, 10.41, 13.8], [3.02, 10.37, 13.82], [1.64, 11.3, 14.23], [-1.17, 2.56, 14.81], [-1.17, 5.5, 15.35], [2.81, 7.97, 15.38], [4.34, 8.77, 15.63], [-2.59, 6.32, 15.91], [1.64, 11.62, 15.93], [-1.16, 3.87, 15.93], [0.22, 14.07, 15.95], [1.53, 8.77, 16.24], [-0.0, 0.22, 16.48], [-3.97, 5.5, 16.51], [1.64, 10.3, 17.05], [-1.17, 3.56, 17.63], [0.22, 10.37, 18.05], [3.02, 10.41, 18.07], [5.3, 7.74, 18.17], [1.53, 13.3, 18.24], [-1.28, 5.03, 18.55], [-0.0, 6.17, 18.82], [-0.0, 1.35, 19.2], [-2.81, 5.22, 19.37], [2.81, 10.05, 19.75], [1.53, 8.9, 20.02], [4.35, 9.46, 20.32], [2.52, 11.63, 20.45], [0.22, 14.22, 20.49], [-2.57, 6.51, 20.48], [-3.98, 7.39, 20.91], [-1.18, 6.47, 21.5], [-1.18, 1.63, 22.03], [-2.81, 4.13, 22.17], [-1.33, 5.04, 22.5], [3.03, 10.21, 22.62], [1.64, 7.78, 22.6], [4.41, 7.72, 22.54], [0.21, 10.27, 22.66], [1.53, 12.6, 23.13], [-0.1, 4.8, 23.76], [1.61, 9.41, 23.13], [-4.06, 6.43, 23.87], [-1.17, 7.38, 24.22], [0.16, 14.26, 24.8], [-2.73, 6.93, 24.84], [-0.48, 3.81, 25.07], [1.57, 9.41, 24.88], [4.49, 8.86, 25.12], [-0.03, 2.29, 24.59], [2.86, 8.61, 25.63], [-2.35, 7.58, 43.89], [1.84, 5.1, 43.66], [-2.32, 11.21, 43.81], [2.6, 11.45, 43.64], [-3.62, 9.33, 43.5], [1.87, 9.38, 43.51], [0.99, 7.25, 43.59], [-5.1, 7.66, 43.29], [-3.63, 5.87, 43.36], [0.48, 3.52, 43.3], [-0.85, 7.65, 42.25], [3.43, 9.09, 42.09], [3.06, 5.56, 41.97], [0.43, 9.67, 41.97], [-1.25, 11.33, 41.87], [-1.34, 3.56, 42.0], [0.41, 12.94, 41.76], [-2.49, 9.3, 41.64], [-2.14, 5.76, 41.72], [4.76, 7.17, 41.68], [0.4, 3.68, 40.37], [1.93, 9.06, 40.23], [0.39, 7.25, 40.29], [-4.84, 7.6, 40.11], [-3.73, 5.49, 40.04], [1.87, 5.49, 40.01], [3.01, 11.12, 39.98], [-2.23, 11.5, 39.79], [-3.76, 9.65, 39.81], [3.35, 7.36, 39.72], [-0.93, 3.81, 38.47], [0.32, 12.99, 38.43], [0.72, 9.45, 38.42], [-2.28, 5.82, 38.3], [-0.59, 7.43, 38.25], [5.06, 7.43, 38.25], [-2.29, 9.04, 38.19], [0.71, 5.41, 38.08], [0.3, 1.87, 38.07], [-0.92, 11.04, 38.03], [3.33, 7.53, 36.71], [-3.75, 5.22, 36.62], [-2.22, 3.36, 36.63], [-2.61, 11.46, 36.5], [1.88, 9.36, 36.4], [-3.74, 9.36, 36.4], [-4.88, 7.26, 36.3], [0.35, 7.61, 36.17], [1.89, 5.75, 36.17], [0.42, 11.19, 36.08], [4.67, 7.68, 34.77], [-2.17, 9.1, 34.73], [-2.57, 5.57, 34.72], [0.42, 1.94, 34.6], [-1.27, 3.54, 34.55], [-1.31, 11.29, 34.55], [0.42, 5.15, 34.49], [3.02, 9.27, 34.38], [3.43, 5.73, 34.37], [-0.93, 7.16, 34.32], [0.41, 11.39, 33.01], [-3.72, 9.09, 32.92], [0.35, 14.99, 32.92], [0.74, 7.6, 32.79], [1.87, 5.49, 32.7], [-3.74, 5.49, 32.7], [-2.61, 11.13, 32.6], [-2.21, 3.73, 32.47], [1.85, 9.63, 32.47], [-2.28, 7.33, 32.38], [-0.93, 11.57, 31.1], [0.31, 5.24, 31.03], [0.66, 1.76, 31.09], [3.34, 5.81, 30.96], [4.99, 7.42, 30.9], [-0.53, 7.45, 30.94], [3.3, 9.02, 30.78], [0.74, 13.17, 30.74], [0.31, 9.65, 30.68], [-0.94, 3.3, 30.67], [-2.22, 7.7, 29.48], [1.89, 5.31, 29.26], [-2.26, 11.12, 29.24], [2.99, 11.35, 29.11], [-3.77, 9.42, 29.15], [1.83, 9.38, 29.05], [0.76, 7.32, 28.99], [-5.24, 7.71, 28.91], [-3.59, 5.77, 28.93], [0.41, 3.46, 28.65], [-0.96, 7.65, 27.63], [3.05, 8.87, 27.22], [3.36, 5.83, 27.71], [0.16, 9.81, 27.23], [-1.2, 11.74, 27.28], [-1.25, 3.73, 27.25], [0.48, 12.98, 27.6], [-3.06, 8.66, 27.15], [-1.75, 5.71, 27.55], [5.01, 7.08, 27.09]], "relaxed_positions_A": [[-0.04, 8.5, 6.51], [-2.97, 10.08, 7.14], [-4.02, 8.8, 6.65], [-1.34, 9.38, 6.98], [2.19, 3.83, 6.79], [0.08, 6.88, 7.0], [2.95, 6.31, 7.36], [1.68, 7.31, 7.61], [4.45, 6.42, 8.12], [-1.21, 9.33, 8.8], [2.66, 4.72, 8.1], [-1.27, 12.6, 8.8], [-2.72, 10.05, 8.95], [1.59, 7.73, 9.28], [4.46, 7.7, 9.3], [0.17, 2.43, 9.29], [1.47, 4.97, 9.42], [-0.03, 11.85, 9.73], [-4.01, 9.36, 9.82], [1.62, 6.41, 10.37], [4.44, 7.4, 10.97], [0.22, 6.51, 11.39], [3.02, 6.5, 11.37], [-0.32, 11.62, 11.46], [-4.08, 9.43, 11.54], [-1.28, 8.9, 11.84], [-0.0, 10.05, 12.11], [-0.0, 12.97, 12.5], [-2.81, 9.09, 12.66], [2.81, 6.17, 13.05], [1.53, 5.03, 13.32], [-1.28, 13.3, 13.62], [2.49, 7.74, 13.7], [0.22, 2.66, 13.8], [-2.59, 10.37, 13.82], [1.64, 3.56, 14.23], [-1.17, 10.3, 14.81], [-1.17, 13.24, 15.35], [-2.81, 7.97, 15.38], [-1.28, 8.77, 15.63], [3.02, 6.32, 15.91], [1.64, 3.87, 15.93], [-1.16, 11.62, 15.93], [0.22, 6.32, 15.95], [-4.08, 8.77, 16.24], [-0.0, 7.97, 16.48], [1.64, 5.5, 16.51], [1.64, 2.56, 17.05], [-1.17, 11.3, 17.63], [0.22, 2.63, 18.05], [-2.59, 10.41, 18.07], [-0.32, 7.74, 18.17], [1.53, 5.56, 18.24], [-1.28, 12.77, 18.55], [-0.0, 13.92, 18.82], [-0.0, 9.09, 19.2], [2.81, 5.22, 19.37], [-2.81, 10.05, 19.75], [-4.08, 8.9, 20.02], [-1.27, 9.46, 20.3], [2.49, 3.89, 20.43], [0.22, 6.52, 20.51], [3.03, 6.49, 20.52], [1.64, 7.42, 20.94], [4.45, 6.38, 21.52], [-1.14, 9.44, 22.02], [2.77, 4.13, 22.15], [-1.3, 12.67, 22.47], [-2.59, 10.21, 22.54], [-3.98, 7.66, 22.59], [-1.17, 7.82, 22.57], [0.16, 2.33, 22.83], [1.59, 4.96, 23.13], [-0.06, 11.84, 23.45], [-3.93, 9.3, 23.04], [1.69, 6.55, 23.84], [4.5, 7.37, 24.22], [0.14, 6.39, 24.57], [2.94, 7.0, 24.95], [-0.47, 11.42, 25.06], [-4.03, 9.46, 24.77], [-1.18, 8.74, 25.32], [0.06, 9.92, 25.57], [-2.92, 8.51, 25.58], [-0.04, 0.75, 6.51], [2.64, 10.08, 7.14], [1.6, 8.8, 6.65], [4.28, 9.38, 6.98], [2.19, 11.58, 6.79], [0.08, 14.63, 7.0], [-2.66, 6.31, 7.36], [-3.93, 7.31, 7.61], [-1.16, 6.42, 8.12], [4.41, 9.33, 8.8], [-2.96, 4.72, 8.1], [-1.27, 4.86, 8.8], [2.89, 10.05, 8.95], [-4.03, 7.73, 9.28], [-1.15, 7.7, 9.3], [0.17, 10.17, 9.29], [1.47, 12.72, 9.42], [-0.03, 4.11, 9.73], [1.6, 9.36, 9.82], [-4.0, 6.41, 10.37], [-1.17, 7.4, 10.97], [0.22, 14.25, 11.39], [-2.6, 6.5, 11.37], [-0.32, 3.87, 11.46], [1.53, 9.43, 11.54], [4.34, 8.9, 11.84], [-0.0, 2.3, 12.11], [-0.0, 5.22, 12.5], [2.81, 9.09, 12.66], [-2.81, 6.17, 13.05], [1.53, 12.77, 13.32], [-1.28, 5.56, 13.62], [-3.12, 7.74, 13.7], [0.22, 10.41, 13.8], [3.02, 10.37, 13.82], [1.64, 11.3, 14.23], [-1.17, 2.56, 14.81], [-1.17, 5.5, 15.35], [2.81, 7.97, 15.38], [4.34, 8.77, 15.63], [-2.59, 6.32, 15.91], [1.64, 11.62, 15.93], [-1.16, 3.87, 15.93], [0.22, 14.07, 15.95], [1.53, 8.77, 16.24], [-0.0, 0.22, 16.48], [-3.97, 5.5, 16.51], [1.64, 10.3, 17.05], [-1.17, 3.56, 17.63], [0.22, 10.37, 18.05], [3.02, 10.41, 18.07], [5.3, 7.74, 18.17], [1.53, 13.3, 18.24], [-1.28, 5.03, 18.55], [-0.0, 6.17, 18.82], [-0.0, 1.35, 19.2], [-2.81, 5.22, 19.37], [2.81, 10.05, 19.75], [1.53, 8.9, 20.02], [4.35, 9.45, 20.32], [2.54, 11.63, 20.46], [0.22, 14.23, 20.5], [-2.57, 6.51, 20.48], [-3.98, 7.39, 20.91], [-1.18, 6.47, 21.51], [-1.19, 1.63, 22.04], [-2.8, 4.14, 22.18], [-1.33, 5.05, 22.53], [3.04, 10.21, 22.64], [1.65, 7.78, 22.61], [4.42, 7.72, 22.56], [0.21, 10.27, 22.66], [1.53, 12.6, 23.14], [-0.09, 4.82, 23.77], [1.61, 9.42, 23.14], [-4.05, 6.43, 23.88], [-1.17, 7.39, 24.24], [0.17, 14.28, 24.83], [-2.72, 6.92, 24.85], [-0.45, 3.82, 25.1], [1.56, 9.4, 24.9], [4.49, 8.89, 25.14], [-0.02, 2.31, 24.59], [2.86, 8.63, 25.64], [-2.37, 7.56, 44.01], [1.81, 5.08, 43.79], [-2.34, 11.19, 43.93], [2.57, 11.43, 43.76], [-3.64, 9.31, 43.62], [1.85, 9.36, 43.63], [0.97, 7.23, 43.71], [-5.12, 7.64, 43.42], [-3.66, 5.85, 43.49], [0.46, 3.5, 43.42], [-0.87, 7.63, 42.38], [3.41, 9.07, 42.22], [3.04, 5.54, 42.1], [0.41, 9.65, 42.09], [-1.27, 11.31, 42.0], [-1.36, 3.54, 42.13], [0.39, 12.92, 41.89], [-2.51, 9.28, 41.76], [-2.17, 5.74, 41.85], [4.74, 7.15, 41.8], [0.38, 3.66, 40.49], [1.91, 9.04, 40.36], [0.37, 7.23, 40.42], [-4.86, 7.58, 40.24], [-3.75, 5.47, 40.16], [1.85, 5.47, 40.13], [2.99, 11.1, 40.11], [-2.25, 11.48, 39.91], [-3.78, 9.63, 39.94], [3.32, 7.33, 39.85], [-0.95, 3.79, 38.6], [0.29, 12.97, 38.55], [0.7, 9.43, 38.54], [-2.3, 5.8, 38.43], [-0.61, 7.41, 38.37], [5.04, 7.41, 38.37], [-2.31, 9.02, 38.32], [0.69, 5.39, 38.21], [0.28, 1.85, 38.19], [-0.94, 11.02, 38.15], [3.31, 7.51, 36.84], [-3.77, 5.2, 36.75], [-2.24, 3.34, 36.75], [-2.63, 11.44, 36.63], [1.85, 9.34, 36.52], [-3.76, 9.34, 36.52], [-4.9, 7.23, 36.42], [0.33, 7.59, 36.3], [1.87, 5.73, 36.29], [0.4, 11.17, 36.21], [4.65, 7.66, 34.89], [-2.19, 9.08, 34.86], [-2.59, 5.55, 34.84], [0.4, 1.92, 34.73], [-1.3, 3.52, 34.67], [-1.33, 11.27, 34.67], [0.4, 5.13, 34.62], [3.0, 9.25, 34.5], [3.41, 5.71, 34.49], [-0.96, 7.14, 34.45], [0.39, 11.37, 33.13], [-3.74, 9.07, 33.05], [0.33, 14.97, 33.05], [0.72, 7.58, 32.92], [1.85, 5.47, 32.82], [-3.76, 5.47, 32.82], [-2.63, 11.11, 32.72], [-2.23, 3.71, 32.59], [1.83, 9.61, 32.59], [-2.3, 7.31, 32.51], [-0.95, 11.56, 31.17], [0.27, 5.23, 31.12], [0.64, 1.73, 31.18], [3.3, 5.79, 31.06], [4.97, 7.4, 30.98], [-0.55, 7.43, 31.01], [3.26, 9.01, 30.87], [0.71, 13.15, 30.84], [0.26, 9.62, 30.79], [-0.97, 3.28, 30.74], [-2.23, 7.67, 29.52], [1.86, 5.29, 29.31], [-2.26, 11.13, 29.29], [2.96, 11.33, 29.2], [-3.76, 9.4, 29.22], [1.78, 9.38, 29.1], [0.74, 7.3, 29.05], [-5.25, 7.68, 29.0], [-3.6, 5.75, 28.99], [0.39, 3.43, 28.71], [-0.97, 7.59, 27.62], [3.05, 8.92, 27.24], [3.34, 5.89, 27.78], [0.17, 9.83, 27.26], [-1.25, 11.77, 27.27], [-1.28, 3.62, 27.26], [0.45, 12.98, 27.64], [-3.13, 8.59, 27.17], [-1.75, 5.62, 27.6], [5.02, 7.13, 27.12]], "largest_force_eV_per_A": 0.019}, "notes_on_the_results": {"warnings": ["Alone, the slab of Si₃N₄ has states deep in its gap, as a face that isn't fully reconstructed does. Its bare levels, the dipole and the work may therefore be far from a real surface's, and so may the line-up where the crystals hardly bond.", "In the slab of Gd₂O₃, the elements' potentials have shifted from the bulk's by amounts that differ by 0.30 eV, and their mean places its edges."]}, "run_times": ["structure search with the learned potential PET-MAD and D3 (268 atoms): 1,534 s on 16 vCPUs (Intel Xeon).", "r²SCAN+rVV10 potentials and edges of a bulk crystal in our DFT code (28 atoms): 8 s on 16 vCPUs (AMD EPYC).", "HSE06 band edges of a bulk crystal in our DFT code (28 atoms): 12 s on 16 vCPUs (AMD EPYC).", "r²SCAN+rVV10 potentials and edges of a bulk crystal in our DFT code (40 atoms): 15 s on 16 vCPUs (AMD EPYC).", "HSE06 band edges of a bulk crystal in our DFT code (40 atoms): 206 s on 60 vCPUs (AMD EPYC).", "r²SCAN+rVV10 relaxation of a slab in our DFT code, 5 runs (100 to 268 atoms): 148 to 2,776 s each on 16 vCPUs (AMD EPYC).", "r²SCAN+rVV10 single point of a slab in our DFT code, 3 runs (268 atoms): 1,011 to 1,080 s each on 60 vCPUs (Intel Xeon).", "r²SCAN+rVV10 relaxation of a slab in our DFT code, 2 runs (168 atoms): 55 to 109 s each on 16 vCPUs (AMD EPYC).", "r²SCAN+rVV10 single point of a slab in our DFT code, 2 runs (168 atoms): 82 to 144 s each on 16 vCPUs (AMD EPYC, Intel Xeon).", "r²SCAN+rVV10 single point of a slab in our DFT code, 2 runs (100 atoms): 189 to 287 s each on 16 vCPUs (AMD EPYC)."]}